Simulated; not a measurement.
{"material": "Fm-3m RbF(100) on C2/m Al₂O₃(100)", "family": "junctions of semiconductors and insulators", "design": {"substrate": "Al2O3 C2/m", "film": "RbF", "fit": 1}, "method": "One abrupt interface between two stoichiometric slabs in vacuum, at 0 K, with the film strained to the substrate. Indices are on the axes of each space group's standard setting. Each crystal was relaxed beforehand in r²SCAN+rVV10 in VASP. The learned potential PET-MAD ranked its faces and endings, and with D3 chose the arrangement, and but for magnetic metals and some other magnets set the film's thinning and inner displacements and each slab's far face, which DFT holds as they are. r²SCAN+rVV10 in our DFT code (PAW, 480 eV, dipole correction) relaxed up to 6 Å on each side of the interface, and the same atoms of each slab alone, for up to three pairs of endings. The values are those of the pair with the highest work of separation less the cost of its two cuts, which is the potential's less what the bare slabs gain in DFT. Band edges are those of the unstrained bulk crystals in HSE06, plus any spin–orbit shift from r²SCAN in VASP, lined up by the atoms' potentials in each slab's middle, and followed to the interface along any field there.", "check_against_measurements": {"summary": "The valence offsets were compared with published measurements on 103 pairs, whatever face was measured, and the conduction offsets on 40, many of them derived from measured gaps. They were 0.91 and 0.93 eV off (root mean square). Half of the valence offsets were within 0.38 eV, but 19 missed by over 1 eV, and the worst by 3.9 eV. Sorted afterwards, those with a face that is said to be made neutral by a partly filled plane, or with a warning of a field, did no better than predicting no change, and those with a gap of over 6 eV were about 1.2 eV off. The work and the dipole are unchecked. About a fifth of the library was added after this comparison: most of its magnets, ordered alloys and semimetals, every crystal of over 24 atoms, and those with Pr, Nd or a noble gas.", "properties": {"valence offset": {"bar": "missed, with a mean error in a change of 0.92 eV, against a bar of 0.35 and 1.76 for predicting no change", "least_change_taken_as_resolved": "0.95 eV"}, "conduction offset": {"bar": "missed, with a mean error in a change of 0.70 eV, against a bar of 0.35 and 1.42 for predicting no change", "least_change_taken_as_resolved": "0.95 eV"}}}, "known_limit": "Our DFT code often warns that a k-mesh, which is shifted off Γ, lacks the crystal's symmetry. For 107 bulk crystals with that warning, the HSE06 gaps were within 0.1 eV of VASP's. Its effect on the slabs is untested.", "warnings": ["Nothing tests how far the two crystals would react in time, or whether this interface could be grown. Other faces, endings or oxygen contents can give very different values."], "substrate": {"formula": "Al2O3", "space_group": "C2/m", "lattice_lengths_A": [11.754, 2.903, 5.61], "face": "(100)", "cells_in_the_ending": 1, "outer_planes_before_relaxing": "AlO₂, Al at 0.9 Å, O₂ at 2.0 Å", "on_the_relaxed_bare_face": "each element's outermost atom lies at a depth of 0.0 Å for O and 0.3 Å for Al", "hse06_gap_eV": 6.64, "r2scan_rvv10_gap_without_spin_orbit_coupling_eV": 5.57, "spin_orbit_coupling_included": false, "bare_ionisation_energy_eV": 7.94, "bare_electron_affinity_eV": 1.3}, "film": {"formula": "RbF", "space_group": "Fm-3m", "lattice_lengths_A": [5.588, 5.588, 5.588], "face": "(100)", "cells_in_the_ending": 1, "outer_planes_before_relaxing": "RbF, RbF at 2.8 Å", "on_the_relaxed_bare_face": "each element's outermost atom lies at a depth of 0.0 Å for Rb and 0.1 Å for F", "note": "The lattice lengths are the unstrained crystal's, and the bare levels the strained film's.", "hse06_gap_eV": 7.74, "r2scan_rvv10_gap_without_spin_orbit_coupling_eV": 6.35, "spin_orbit_coupling_included": true, "bare_ionisation_energy_eV": 7.38, "bare_electron_affinity_eV": -0.36}, "fit": "2 cells of RbF(100) on 2 of Al₂O₃(100), with [010] along [001], in 32.6 Å² and 108 atoms; the film is strained by +3.9% and +0.4% in the plane and −0.6% along its normal", "values": {"valence_offset_eV": -2.26, "conduction_offset_eV": -1.16, "work_of_separation_J_per_m2": 0.64, "shortest_distance_across_A": 1.88, "interface_dipole_eV": -2.82, "alignment": "staggered (type II), with the lower conduction edge in RbF and the higher valence edge in Al₂O₃"}, "standard_errors": {}, "definitions": {"valence_offset_eV": "The film's valence edge less the substrate's.", "conduction_offset_eV": "The film's conduction edge less the substrate's.", "work_of_separation_J_per_m2": "The energy to part the interface into two relaxed slabs, with the film still strained.", "shortest_distance_across_A": "The shortest distance between an atom of the substrate and one of the film.", "interface_dipole_eV": "How far joining raises the film's levels against the substrate's, from where a common vacuum level puts them."}, "search": ["the learned potential PET-MAD, with D3's dispersion, relaxed 32 placings, and has a work of separation of 0.68 J/m² for this one", "Al₂O₃ ends, before relaxing and in one cell of its face, in AlO₂, Al at 0.9 Å, O₂ at 2.0 Å", "RbF ends, before relaxing and in one cell of its face, in RbF, RbF at 2.8 Å"], "other_endings": [], "bonding": "shortest distance across 1.88 Å (F–Al, the film's atom first); contacts within 1.17 times their covalent radii and 0.7 Å of both atoms' shortest: F–Al 3.1 per nm² at 1.88 Å, Rb–Al 9.2 per nm² at 3.03–3.60 Å, Rb–O 24.6 per nm² at 3.19–3.31 Å", "structure": {"cell_A": [[0.0, 5.61, 0.0], [-5.806, 0.0, 0.0], [0.0, 0.0, 53.76]], "symbols": "O O Al Al O O Al Al O O O O Al Al O O Al Al O O O O Al Al O O Al Al O O O O Al Al O O Al Al O O O O Al Al O O Al Al O O O O Al Al O O Al Al O O O O Al Al O O Al Al O O O O Al Al O O Al Al O O Rb F Rb F Rb F Rb F Rb F Rb F Rb F Rb F Rb F Rb F Rb F Rb F Rb F Rb F", "substrate_atoms": 80, "positions_from_the_learned_potential_A": [[-1.45, 1.14, 6.71], [-1.45, 4.31, 6.73], [-2.9, 5.53, 6.97], [-1.45, 2.72, 7.55], [-2.9, 2.7, 8.56], [-2.9, 5.56, 8.79], [-1.45, 5.52, 9.75], [-2.9, 2.8, 10.44], [-1.45, 3.97, 10.54], [-1.45, 1.45, 10.64], [-2.9, 2.64, 12.39], [-0.0, 0.11, 12.52], [-1.45, 1.28, 12.56], [-2.9, 4.16, 13.33], [-1.45, 4.11, 14.31], [-1.45, 1.41, 14.42], [-2.9, 1.36, 15.4], [-1.45, 4.23, 16.17], [-2.9, 5.41, 16.21], [-0.0, 2.88, 16.34], [-1.45, 4.06, 18.09], [-1.45, 1.53, 18.22], [-2.9, 2.71, 18.26], [-1.45, 5.59, 19.03], [-2.9, 5.54, 20.01], [-2.9, 2.83, 20.12], [-1.45, 2.78, 21.1], [-2.9, 0.05, 21.87], [-1.45, 1.23, 21.91], [-1.45, 4.31, 22.04], [-2.89, 5.49, 23.79], [-0.01, 2.97, 23.9], [-1.45, 4.14, 23.98], [-2.87, 1.41, 24.7], [-1.45, 1.38, 25.74], [-1.45, 4.24, 25.86], [-5.79, 4.22, 26.84], [-1.45, 1.41, 27.72], [-5.76, 2.66, 27.71], [-5.76, 0.16, 27.73], [-4.35, 1.14, 6.71], [-4.35, 4.31, 6.73], [-5.81, 5.53, 6.97], [-4.35, 2.72, 7.55], [-5.81, 2.7, 8.56], [-5.8, 5.56, 8.79], [-4.35, 5.52, 9.75], [-5.8, 2.8, 10.44], [-4.35, 3.97, 10.54], [-4.35, 1.45, 10.64], [-5.81, 2.64, 12.39], [-2.9, 0.11, 12.52], [-4.35, 1.28, 12.56], [0.0, 4.16, 13.33], [-4.35, 4.11, 14.31], [-4.35, 1.41, 14.42], [0.0, 1.36, 15.4], [-4.35, 4.23, 16.17], [0.0, 5.41, 16.21], [-2.9, 2.88, 16.34], [-4.35, 4.06, 18.09], [-4.35, 1.53, 18.22], [0.0, 2.71, 18.26], [-4.35, 5.59, 19.03], [0.0, 5.54, 20.01], [0.0, 2.83, 20.12], [-4.35, 2.78, 21.1], [0.0, 0.05, 21.87], [-4.35, 1.23, 21.91], [-4.35, 4.31, 22.04], [-0.01, 5.49, 23.79], [-2.89, 2.97, 23.9], [-4.35, 4.13, 23.97], [-0.03, 1.41, 24.7], [-4.35, 1.38, 25.61], [-4.35, 4.24, 25.83], [-2.92, 4.22, 26.84], [-4.35, 1.4, 27.38], [-2.95, 2.66, 27.71], [-2.94, 0.16, 27.73], [-1.31, 4.23, 47.05], [-4.22, 4.23, 47.0], [-4.2, 4.24, 44.27], [-4.22, 1.43, 44.3], [-1.31, 4.23, 41.49], [-4.22, 4.23, 41.49], [-4.22, 4.23, 38.72], [-4.22, 1.43, 38.72], [-1.31, 4.23, 35.94], [-4.22, 4.23, 35.94], [-4.24, 4.24, 33.23], [-1.35, 4.23, 33.09], [-1.41, 4.23, 30.16], [-4.38, 4.23, 30.64], [-4.22, 1.43, 47.05], [-1.31, 1.43, 47.0], [-1.3, 1.44, 44.27], [-1.32, 4.24, 44.3], [-4.22, 1.43, 41.49], [-1.31, 1.43, 41.49], [-1.31, 1.43, 38.72], [-1.31, 4.23, 38.72], [-4.22, 1.43, 35.94], [-1.31, 1.43, 35.94], [-1.31, 1.42, 33.16], [-4.22, 1.43, 33.15], [-4.32, 1.43, 30.42], [-1.44, 1.43, 29.59]], "relaxed_positions_A": [[-1.45, 1.14, 6.71], [-1.45, 4.31, 6.73], [-2.9, 5.53, 6.97], [-1.45, 2.72, 7.55], [-2.9, 2.7, 8.56], [-2.9, 5.56, 8.79], [-1.45, 5.52, 9.75], [-2.9, 2.8, 10.44], [-1.45, 3.97, 10.54], [-1.45, 1.45, 10.64], [-2.9, 2.64, 12.39], [0.0, 0.11, 12.52], [-1.45, 1.28, 12.56], [-2.9, 4.16, 13.33], [-1.45, 4.11, 14.31], [-1.45, 1.41, 14.42], [-2.9, 1.36, 15.4], [-1.45, 4.23, 16.17], [-2.9, 5.41, 16.21], [0.0, 2.88, 16.34], [-1.45, 4.06, 18.09], [-1.45, 1.53, 18.22], [-2.9, 2.71, 18.26], [-1.45, 5.59, 19.03], [-2.9, 5.54, 20.01], [-2.9, 2.83, 20.12], [-1.45, 2.78, 21.1], [-2.9, 0.05, 21.87], [-1.45, 1.23, 21.91], [-1.45, 4.31, 22.04], [-2.89, 5.49, 23.8], [-0.01, 2.96, 23.91], [-1.45, 4.14, 23.98], [-2.87, 1.41, 24.71], [-1.45, 1.38, 25.75], [-1.45, 4.24, 25.87], [-5.79, 4.22, 26.85], [-1.45, 1.4, 27.72], [-5.76, 2.66, 27.71], [-5.76, 0.16, 27.74], [-4.35, 1.14, 6.71], [-4.35, 4.31, 6.73], [-5.81, 5.53, 6.97], [-4.35, 2.72, 7.55], [-5.81, 2.7, 8.56], [-5.8, 5.56, 8.79], [-4.35, 5.52, 9.75], [-5.8, 2.8, 10.44], [-4.35, 3.97, 10.54], [-4.35, 1.45, 10.64], [-5.81, 2.64, 12.39], [-2.9, 0.11, 12.52], [-4.35, 1.28, 12.56], [0.0, 4.16, 13.33], [-4.35, 4.11, 14.31], [-4.35, 1.41, 14.42], [0.0, 1.36, 15.4], [-4.35, 4.23, 16.17], [0.0, 5.41, 16.21], [-2.9, 2.88, 16.34], [-4.35, 4.06, 18.09], [-4.35, 1.53, 18.22], [0.0, 2.71, 18.26], [-4.35, 5.59, 19.03], [0.0, 5.54, 20.01], [0.0, 2.83, 20.12], [-4.35, 2.78, 21.1], [0.0, 0.05, 21.87], [-4.35, 1.23, 21.91], [-4.35, 4.31, 22.04], [-0.01, 5.49, 23.8], [-2.89, 2.96, 23.91], [-4.35, 4.13, 23.97], [-0.03, 1.41, 24.71], [-4.35, 1.38, 25.62], [-4.35, 4.24, 25.83], [-2.92, 4.22, 26.85], [-4.35, 1.4, 27.39], [-2.94, 2.65, 27.71], [-2.94, 0.16, 27.74], [-1.35, 4.23, 47.05], [-4.26, 4.23, 47.0], [-4.25, 4.24, 44.27], [-4.26, 1.43, 44.3], [-1.35, 4.23, 41.49], [-4.26, 4.23, 41.49], [-4.26, 4.23, 38.72], [-4.26, 1.43, 38.72], [-1.35, 4.23, 35.94], [-4.26, 4.23, 35.94], [-4.27, 4.23, 33.22], [-1.37, 4.23, 33.11], [-1.41, 4.23, 30.12], [-4.33, 4.22, 30.65], [-4.26, 1.43, 47.05], [-1.35, 1.42, 47.0], [-1.34, 1.43, 44.27], [-1.36, 4.23, 44.3], [-4.26, 1.43, 41.49], [-1.35, 1.43, 41.49], [-1.35, 1.43, 38.72], [-1.35, 4.23, 38.72], [-4.26, 1.43, 35.94], [-1.35, 1.43, 35.94], [-1.36, 1.43, 33.14], [-4.26, 1.42, 33.17], [-4.32, 1.42, 30.42], [-1.44, 1.42, 29.6]], "largest_force_eV_per_A": 0.057}, "run_times": ["structure search with the learned potential PET-MAD and D3 (108 atoms): 186 s on 16 vCPUs (Intel Xeon).", "r²SCAN+rVV10 potentials and edges of a bulk crystal in our DFT code, 2 runs (2 to 10 atoms): 5 to 7 s each on 16 vCPUs (AMD EPYC, Intel Xeon).", "HSE06 band edges of a bulk crystal in our DFT code, 2 runs (2 to 10 atoms): 4 to 27 s each on 16 vCPUs (AMD EPYC, Intel Xeon).", "r²SCAN+rVV10 relaxation of a slab in our DFT code, 3 runs (28 to 108 atoms): 20 to 224 s each on 16 vCPUs (AMD EPYC).", "r²SCAN+rVV10 single point of a slab in our DFT code, 3 runs (28 to 108 atoms): 25 to 131 s each on 16 vCPUs (AMD EPYC, Intel Xeon)."]}